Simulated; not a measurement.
{"formula": "Ni2AsSe2", "space_group": "P6_3/mmc", "property": "Bader charges", "method": {"name": "r²SCAN+rVV10, with Bader's analysis of the density", "program": "our DFT code", "known_error": "In our tests on over 100 crystals, our DFT code's and VASP's mean charges of an element differed by 0.01 e in the median, and by about 0.3 e at most, in perchlorates, where our DFT code's match a calculation with all the electrons."}, "notes": ["A Bader charge is not an oxidation state: in a salt it's usually smaller, and in an alloy it also counts how the atoms share the space.", "Our own script averages the atoms' charges, and gives any maximum of the density on a bond between two like atoms of a non-metal or metalloid to those atoms.", "Electrons between the atoms, as in an electride, count as an atom's unless the density has a maximum there."], "values": {"mean_charges_e": {"Ni": 0.3, "As": -0.01, "Se": -0.29}, "mean_basin_volumes_Å3": {"Ni": 10.7, "As": 16.4, "Se": 22.8}}, "structure": {"cell": {"a": 3.594, "c": 14.903}, "sites": [["Ni", "4e", 0, 0, 0.1655], ["As", "2c", "1/3", "2/3", 0.25], ["Se", "4f", "1/3", "2/3", 0.5896]], "relaxed_in": "r²SCAN+rVV10", "starting_structure": "a guess, made by putting other elements into a structure that a learned potential had relaxed, and scaling its cell"}, "ground_state": {"method": "r²SCAN+rVV10", "program": "our DFT code", "energy_above_hull_meV_per_atom": 11, "magnetic_order": "none"}, "run_times": {"this_property": ["Our DFT code, r²SCAN+rVV10 single point with Bader charges (10 atoms, 784 k-points): 39 s on 4 vCPUs (Intel Xeon)."]}}